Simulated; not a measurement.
{"property": "nucleation of a metal on a surface: a small cluster, flat against heaped", "metal": "Re", "atoms": 5, "substrate": "β-Si₃N₄(10-10) with 4.5 NH₂ and 4.5 NH per nm²", "series": ["Re clusters on β-Si₃N₄(10-10) with 4.5 NH₂ and 4.5 NH per nm², by the number of atoms", "Clusters of 5 atoms on β-Si₃N₄(10-10) with 4.5 NH₂ and 4.5 NH per nm², by the metal", "Clusters of 5 Re atoms, by the substrate"], "slab": "The slab was cut from the bulk crystal, with six planes of Si. Its lowest layers are held at the bulk's places, and their cut bonds are capped with H. Its top was annealed with the learned potential PET-MAD-S 1.6, and r²SCAN+rVV10 then chose among several forms. Its cell has 120 atoms.", "method": "Plane-wave PAW DFT, with a dipole correction, a 2×2 k-mesh and 0.03 eV of Gaussian smearing, from which the energies are extrapolated to none. r²SCAN+rVV10 (cutoff 510 eV) chose the structures. PBEsol (510 eV) and rev-vdW-DF2 (510 eV) relaxed those again wherever they give a value, with no wider search. All are on r²SCAN+rVV10's lattice. In the DFT code each final energy had a search for lower electronic states with collinear spins, which doesn't try every magnetic order. There is no spin–orbit, zero-point or thermal term, and no vibrations were calculated. The free atom is in each method's lowest state, which needn't be the real atom's.", "search": "The learned potentials PET-MAD-S v1.6.0 and PET-OMat-S v1.0.0 (with D3) and a third one relaxed 502 random, grown and altered starts, and any that split or came within 4.3 Å of its periodic image was dropped. r²SCAN+rVV10 at 450 eV on a 1×1 k-mesh shifted off Γ began to relax 18 of their low structures, and went on with 8, of which 4 had the full settings. A potential also chose some of the relaxations' steps, but every structure here ends on DFT's own forces (at most 0.06 eV/Å, or 0.08 in the other relaxed methods).", "definitions": "A cluster is heaped if an atom sits on top of others, or stands over 1.2 Å above one and clearly further from the slab, so an upright one counts. Any other is called flat, and can be tilted, puckered or even three-dimensional. Either may be a saddle. One under which a bond of the slab has parted counts apart, as reacted. Reactions, alloying and defects weren't searched for. But for their difference, the energies are of the lower of flat and heaped, and a positive binding is a gain.", "known_errors": "This method missed our own marks against measurements. In r²SCAN+rVV10, dimers' binding on metals had a median error of 47% (0.09 eV; always guessing the measured median gives 34%), too strong in 6 of 14, with the right sign in 10 of 11 changes over 0.1 eV. Lone atoms' binding, nearly all on metals, had a median error of 26% (0.53 eV; always guessing the measured median gives 15%), too strong in 21 of 26, with the right sign in 48 of 62 changes over 0.1 eV. Whether the flat cluster of six is the lower gave the observed wetting in 50 of 59 pairs, and wrongly said 'wets' in 9 and 'does not wet' in 0, while guessing that metals alone are wetted gets 50. No nitride, silica or passivated face was among these. A search of twice the effort from another seed, on 25 random pairs of this sort, ended over 0.1 eV lower for 8 of 129 structures and as much higher for 1 (by at most 1.2 eV, or 11% of that one's binding against free atoms). It found 6 forms that the first hadn't, and missed 3. With a denser mesh (and a metal one layer thicker) or a wider sheet, the binding per atom of 12 clusters of four against free atoms moved by at most 0.09 eV (2%). Heaped less flat moved by at most 0.11 eV (10% of its mean size), but for one case whose new search missed the lowest heap, by 2.0 eV.", "doubts": ["Some of these results are doubtful; see the notes after them."], "energies_eV": {"heaped less flat, for the whole cluster (positive if flat is lower)": {"r²SCAN+rVV10": -2.92}, "binding per atom, against lone adatoms": {"r²SCAN+rVV10": 3.66, "PBEsol": 4.58, "rev-vdW-DF2": 4.15}, "binding of the last atom, against a lone adatom": {"r²SCAN+rVV10": 4.68, "PBEsol": 5.77, "rev-vdW-DF2": 5.11}, "energy per atom over the bulk metal": {"r²SCAN+rVV10": 3.54, "PBEsol": 3.53, "rev-vdW-DF2": 3.35}, "binding per atom, against free atoms": {"r²SCAN+rVV10": 4.42, "PBEsol": 5.26, "rev-vdW-DF2": 4.73}, "binding against two clusters, of 3 and 2 atoms": {"r²SCAN+rVV10": 6.09, "PBEsol": 6.34, "rev-vdW-DF2": 6.1}}, "agreement_on_the_sign": {"binding per atom, against lone adatoms": "all 3 methods agree"}, "changes_of_form": ["In PBEsol the flat cluster didn't converge.", "In rev-vdW-DF2 the flat cluster became heaped."], "reacted_over_the_lowest_intact_in_r²SCAN+rVV10_eV": -3.64, "structures_in_r²SCAN+rVV10": {"surface_cell_ang": [[11.56, 0.0], [-1.57, 11.45]], "flat": {"shape": "planar", "raised_atoms": 0, "distances_between_neighbours_ang": [2.25, 2.3, 2.31, 2.36, 2.4, 2.83], "each_atom's_nearest_in_the_slab_ang": ["N 2.31, N 2.47, H 2.47", "H 2.67, H 3.05", "H 2.67, H 2.72", "N 2.27, H 2.60", "N 2.36, H 2.51"], "heights_over_the_clean_slab's_highest_atom_but_H_ang": [0.74, 1.27, 1.21, 0.74, 0.57], "largest_move_of_a_slab_atom_but_H_ang": 0.36, "bader_charge_e": 0.0, "atoms'_Hirshfeld_moments_muB": [0.0, 0.0, -0.9, 0.8, 2.7], "moment_of_the_cell_muB": 3.0, "highest_filled_and_lowest_empty_level_on_the_mesh_from_the_vacuum_eV": [-3.69, -2.73], "binding_within_the_cluster_lifted_off_and_frozen_eV": 14.91, "binding_of_that_frozen_cluster_to_the_slab_eV": 4.25, "distance_to_its_periodic_image_ang": 7.2, "atoms_from_its_middle_ang": ["Re 0.04 1.90 -0.17", "Re -1.90 0.89 0.36", "Re 0.63 -0.38 0.30", "Re -1.49 -1.32 -0.16", "Re 2.72 -1.08 -0.34"], "nearest_slab_atoms_ang": ["N -2.43 -3.27 -0.85", "N 0.21 4.10 -0.87", "N 4.53 0.34 -0.87", "N 2.35 2.34 -0.91", "H 2.44 1.41 -0.48", "H -1.32 0.32 -2.18", "H 0.69 -1.46 -2.20", "H -3.37 -3.28 -0.45", "H -0.63 4.57 -0.54", "H 5.35 -0.18 -0.53", "H 0.99 4.52 -0.38", "H -4.30 -1.23 -0.22", "H -1.90 -4.08 -0.52", "H 4.51 1.23 -0.39", "H 2.87 -3.34 -2.21", "H 2.84 3.04 -0.36", "H -3.15 1.89 -2.23", "N 3.66 -0.68 -3.32", "Si -2.45 -3.28 -2.63", "N -3.04 -1.72 -3.07", "N 0.97 -1.55 -3.19"]}, "heaped": {"shape": "three-dimensional", "raised_atoms": 2, "distances_between_neighbours_ang": [2.27, 2.28, 2.3, 2.31, 2.34, 2.61, 2.62, 2.66, 3.25], "each_atom's_nearest_in_the_slab_ang": ["N 2.23, N 2.26, H 2.41, H 2.51", "N 2.27", "N 2.22", "H 3.01, H 3.06, H 3.24", "H 4.24"], "heights_over_the_clean_slab's_highest_atom_but_H_ang": [-0.51, 0.96, 1.03, 1.42, 2.72], "largest_move_of_a_slab_atom_but_H_ang": 0.31, "bader_charge_e": -0.04, "atoms'_Hirshfeld_moments_muB": [0.0, -0.4, -0.1, 0.4, 1.2], "moment_of_the_cell_muB": 1.0, "highest_filled_and_lowest_empty_level_on_the_mesh_from_the_vacuum_eV": [-3.53, -2.97], "binding_within_the_cluster_lifted_off_and_frozen_eV": 16.54, "binding_of_that_frozen_cluster_to_the_slab_eV": 5.55, "distance_to_its_periodic_image_ang": 9.0, "atoms_from_its_middle_ang": ["Re 0.27 -0.30 -1.63", "Re 1.31 1.15 -0.16", "Re -0.87 -1.51 -0.09", "Re -1.24 0.73 0.29", "Re 0.53 -0.08 1.60"], "nearest_slab_atoms_ang": ["N -2.11 -3.09 -1.03", "N -0.80 0.59 -3.37", "N 1.35 -1.27 -3.36", "N 2.85 2.56 -1.05", "H -1.42 1.04 -2.69", "H 1.92 -1.84 -2.73", "H 0.16 3.47 -0.74", "H 2.60 3.47 -0.66", "H -3.08 -2.95 -0.72", "H -1.74 -4.01 -0.74", "H 3.76 2.27 -0.69", "H -3.66 -0.94 -0.56", "H 4.09 0.10 -0.70", "H 0.36 -4.30 -0.59", "N 1.89 1.52 -3.60", "Si 0.24 1.85 -4.04", "Si 2.44 -0.06 -4.04", "Si -2.06 -3.02 -2.80"]}, "reacted": {"shape": "three-dimensional", "distances_between_neighbours_ang": [2.3, 2.34, 2.39, 2.39, 2.42, 2.49, 2.52, 2.62, 3.3], "each_atom's_nearest_in_the_slab_ang": ["N 2.08, N 2.25", "H 1.70, H 1.89", "H 1.96", "H 1.87, N 2.08, N 2.27", "H 1.75, N 2.13, N 2.43"], "heights_over_the_clean_slab's_highest_atom_but_H_ang": [0.75, 2.69, 1.33, 0.79, -0.57], "slab_bonds_parted": {"H–N": 3}, "largest_move_of_a_slab_atom_but_H_ang": 0.3, "bader_charge_e": 2.56, "atoms'_Hirshfeld_moments_muB": [0.8, 0.2, -0.1, 0.0, 0.0], "moment_of_the_cell_muB": 1.0, "highest_filled_and_lowest_empty_level_on_the_mesh_from_the_vacuum_eV": [-4.04, -3.06], "distance_to_its_periodic_image_ang": 8.3, "atoms_from_its_middle_ang": ["Re 1.47 -0.05 -0.25", "Re -0.06 0.23 1.70", "Re -0.25 -1.61 0.33", "Re -0.38 1.64 -0.21", "Re -0.78 -0.21 -1.57"], "nearest_slab_atoms_ang": ["H 1.41 0.46 2.50", "H -1.86 -1.32 -0.76", "H -1.55 1.31 1.22", "N 1.48 2.06 -1.03", "N 3.42 -0.10 -0.98", "N -2.12 0.08 -3.21", "N -0.77 3.75 -0.98", "N 0.02 -1.78 -3.24", "N 0.45 0.96 -3.36", "H 4.06 0.37 -0.35", "H 2.09 2.69 -0.51", "H -0.07 4.32 -0.49", "H 0.57 -2.34 -2.59", "Si -1.21 1.32 -3.90", "H -1.68 4.14 -0.70", "Si 1.08 -0.58 -3.92", "H -2.90 -3.27 -0.45", "Si 1.57 2.17 -2.73", "Si 3.72 0.22 -2.64"]}}, "lone_adatom": {"binding_against_the_free_atom_eV": {"r²SCAN+rVV10": 0.76, "PBEsol": 0.67, "rev-vdW-DF2": 0.58}, "in_r²SCAN+rVV10": {"each_atom's_nearest_in_the_slab_ang": ["N 2.35, H 2.63, H 2.69"], "heights_over_the_clean_slab's_highest_atom_but_H_ang": [0.58], "largest_move_of_a_slab_atom_but_H_ang": 0.14, "bader_charge_e": -0.01, "atoms'_Hirshfeld_moments_muB": [4.7], "moment_of_the_cell_muB": 5.0, "highest_filled_and_lowest_empty_level_on_the_mesh_from_the_vacuum_eV": [-3.63, -1.92]}}, "free_atom's_unpaired_electrons": {"r²SCAN+rVV10": 5.0, "PBEsol": 5.0, "rev-vdW-DF2": 5.0, "HSE06+D3(BJ)": 5.0}, "bulk_metal_cohesive_energy_eV": {"r²SCAN+rVV10": 7.96, "PBEsol": 8.79, "rev-vdW-DF2": 8.08}, "clean_slab_in_r²SCAN+rVV10": {"band_edges_from_the_vacuum_on_a_2x2_mesh_through_Gamma_eV": [-4.8, -0.71]}, "other_runs": "Those of the lone adatom, the clean slab and the other references are in this pair's record of two atoms, and each smaller cluster's in its own.", "notes_on_the_results": {"doubts": ["Under the flat cluster of 4, a slab atom over 4.5 Å away moved by 1.2 Å, so its energy may include a change of the surface itself.", "Under the heaped cluster of 4, a slab atom over 4.5 Å away moved by 1.2 Å, so its energy may include a change of the surface itself.", "Under the heaped cluster, a slab atom over 4.5 Å away moved by 1.3 Å, so its energy may include a change of the surface itself.", "With 3, 4 and 5 Re a reacted structure lies lower in r²SCAN+rVV10, so the intact ones that the energies use are only metastable.", "The program questioned the state or energy of the lone adatom in HSE06+D3(BJ) (dispersion_reference_change)."]}, "run_times": ["relaxations with a learned potential, and not DFT, 5 runs (125 atoms): 1 to 28 s each on one shared H100.", "search for a cluster's structures on the learned potential PET-MAD-S v1.6.0 (125 atoms): 1,223 s on 8 vCPUs (Intel Xeon).", "search for a cluster's structures on the learned potential PET-OMat-S v1.0.0 (125 atoms): 934 s on 8 vCPUs (Intel Xeon).", "r²SCAN+rVV10 points of a first look at a cluster, in the DFT code, 9 runs (125 atoms): 17 to 32 s each on one H100.", "r²SCAN+rVV10 points of a first look at a cluster (first steps chosen on PET-MAD-S v1.6.0, corrected to them), in the DFT code, 5 runs (125 atoms): 27 to 30 s each on one H100.", "r²SCAN+rVV10 points of a first look at a cluster (first steps chosen on PET-OMat-S v1.0.0, corrected to them), in the DFT code, 4 runs (125 atoms): 25 to 30 s each on one H100.", "r²SCAN+rVV10 points that relax a cluster, in the DFT code, 6 runs (125 atoms): 16 to 65 s each on one H100.", "r²SCAN+rVV10 points that relax a cluster (first steps chosen on PET-OMat-S v1.0.0, corrected to them), in the DFT code, 2 runs (125 atoms): 32 to 81 s each on one H100.", "r²SCAN+rVV10 points that relax a cluster, with the search for lower states, in the DFT code, 3 runs (125 atoms): 25 to 61 s each on one H100.", "r²SCAN+rVV10 points that relax a cluster, with the search for lower states (first steps chosen on PET-OMat-S v1.0.0, corrected to them), in the DFT code (125 atoms): 52 s on one H100.", "PBEsol points that relax a cluster, with the search for lower states, in the DFT code, 4 runs (125 atoms): 35 to 85 s each on one H100.", "rev-vdW-DF2 points that relax a cluster, with the search for lower states, in the DFT code, 4 runs (125 atoms): 37 to 89 s each on one H100.", "r²SCAN+rVV10 single points of a cluster lifted off its slab, with the search for lower states, in the DFT code, 2 runs (5 atoms): 19 to 24 s each on one H100."]}